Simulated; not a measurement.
{"property": "how strain changes a point defect's energies", "host": "zinc-blende ZnS", "formula": "ZnS", "defect": "Co on a site of Zn", "symbol": "Co_Zn", "method": "Plane-wave PAW DFT, in a supercell of 256 sites with one k-point away from Γ, Gaussian smearing of 0.01 eV and no symmetry, at 0 K and without vibrations, dispersion or spin–orbit coupling. Each charge starts from its own lowest site, structure and spin, which a search of many sites, rebonded shapes and random moves had found in r²SCAN and HSE06, without strain. HSE06 relaxed the atoms to 0.005 eV/Å without strain, and to 0.01 at each strain of the series. DD-r²SCAN and r²SCAN each moved the atoms again, without strain. Each method has its own lattice and elastic constants, and its cutoff's middle is 390 eV in HSE06, 570 eV in DD-r²SCAN and 570 eV in r²SCAN. DD-r²SCAN is a dielectric-dependent global hybrid on r²SCAN, whose 18.4% of exact exchange is the inverse of r²SCAN's optical permittivity. G₀W₀ gives only the slope of the host's gap, on r²SCAN's orbitals and lattice and among 6×6×6 k-points. Each relaxed cell was searched for lower electronic states, with an open shell's net spin held. A strained one starts from the unstrained structure and magnetic order, so another form may come lower under strain. Dipoles come from the stress less the perfect supercell's, averaged over the defect's own symmetry. Charged formation energies have Kumagai and Oba's correction, with r²SCAN's static permittivity and its slope in the strain. Their dipoles take the band edge's own slope, in place of the program's estimated offset.", "known_error": "Against measurements, and as a share of their mean size, HSE06 missed the volumes of 12 dopants in Si, Ge, GaAs and diamond by 20% on average, the pressure shifts of 16 levels in Si, Ge, GaAs and InP by 19%, and the traceless dipoles of 6 defects in Si and diamond by 26%, with every clear sign right. Most of those levels' shifts are largely the band's own. No other host was checked, and so no oxide or nitride.", "definitions": "Strain and stress are positive in tension. The conventional cell's a lies along x and its b in the plane of x and y, and tensors are listed as xx, yy, zz, yz, xz and xy. The elastic dipole is minus the formation energy's slope in the strain, with the atoms' chemical potentials fixed. The relaxation volume is that energy's slope in the pressure, where 1 Å³ is 6.24 meV/GPa. It's the crystal's change of volume at a fixed number of sites. An atom's listed neighbours are only its nearest, and may leave out bonds that are over about a tenth longer. A charged defect's values depend on where its electrons go, and have the Fermi level tied to the valence band's top unless they name the conduction band. Where a strain splits either edge, dipoles and slopes take its mean, while the series takes the highest valence state and the lowest conduction one. Under biaxial strain the crystal is a film on the named plane with a free face, and under uniaxial stress a bar along the named direction with free sides, both by linear elasticity. Slopes are for the printed orientation under each equivalent plane or direction. The series takes at each sign the one that lowers the energy most, as if the defect could turn. Each charge is oriented and turned by itself, so the difference of two charges' printed slopes needn't be a level's.", "notes": [], "host_crystal": {"space_group": "F-43m", "a_b_c_Å": {"HSE06": [5.425, 5.425, 5.425], "DD-r²SCAN": [5.393, 5.393, 5.393], "r²SCAN": [5.39, 5.39, 5.39]}, "volume_per_atom_Å3": {"HSE06": 19.96, "DD-r²SCAN": 19.61, "r²SCAN": 19.58}, "bulk_modulus_GPa": {"HSE06": 75, "DD-r²SCAN": 80, "r²SCAN": 79}, "elastic_constants_in_HSE06_GPa": {"C11": 103, "C12": 61, "C44": 48}, "band_gap_eV": {"HSE06": 3.28, "DD-r²SCAN": 3.93, "r²SCAN": 2.71}, "gap_under_pressure_meV_per_GPa": {"HSE06": 63.2, "DD-r²SCAN": 61.7, "r²SCAN": 58.5, "G₀W₀": 63.8}, "dipole_to_add_per_unit_charge_for_the_conduction_band_in_HSE06_eV": [4.7, 4.7, 4.7, 0.0, 0.0, 0.0]}, "states": [{"charge": 0, "net_spin_μB": 3, "structure_in_HSE06": {"point_group_within_0.04_Å": "-43m", "in_words": "One Co has 4 S at 2.33 Å, and lies on a site of Zn, which in the perfect crystal has 4 neighbours at a mean 2.35 Å. The largest moments, in μB, are 2.62 on Co.", "nearest_atoms_Å": ["Co 0.00 0.00 0.00", "S 1.35 1.35 1.35", "S 1.35 -1.35 -1.35", "S -1.35 1.35 -1.35", "S -1.35 -1.35 1.35"]}, "Bader_charges_and_volumes_in_HSE06": "Co +1.03 e and 13.3 Å³; the perfect host's S -0.98 e and 26.7 Å³; the perfect host's Zn +0.98 e and 13.2 Å³", "elastic_dipole_eV": {"HSE06": [-0.4, -0.4, -0.4, 0.0, 0.0, 0.0], "DD-r²SCAN": [-0.3, -0.3, -0.3, 0.0, 0.0, 0.0], "r²SCAN": [-1.0, -1.0, -1.0, 0.0, 0.0, 0.0]}, "relaxation_volume_Å3": {"HSE06": -0.9, "DD-r²SCAN": -0.5, "r²SCAN": -2.1}, "slopes_of_the_formation_energy": {"meV_per_%_of_biaxial_strain": {"(0 0 1), (0 1 0), (1 0 0)": {"HSE06": 4, "DD-r²SCAN": 2, "r²SCAN": 8}}, "meV_per_%_of_strain_under_uniaxial_stress": {"[1 1 0], [1 -1 0], [1 0 -1], [0 1 1], [0 1 -1], [1 0 1]": {"HSE06": 2, "DD-r²SCAN": 1, "r²SCAN": 4}}}}, {"charge": -1, "net_spin_μB": 2, "structure_in_HSE06": {"point_group_within_0.04_Å": "3m", "in_words": "One Co has 4 S at 2.30 to 2.35 Å, and lies on a site of Zn, which in the perfect crystal has 4 neighbours at a mean 2.35 Å. The largest moments, in μB, are 1.89 on Co.", "nearest_atoms_Å": ["Co 0.00 0.00 0.00", "S -1.32 -1.33 1.33", "S 1.42 1.42 1.23", "S 1.42 -1.23 -1.42", "S -1.23 1.42 -1.42"]}, "Bader_charges_and_volumes_in_HSE06": "Co +0.61 e and 14.8 Å³", "elastic_dipole_eV": {"HSE06": [-1.6, -1.6, -1.6, -0.5, -0.5, 0.5], "DD-r²SCAN": [-1.7, -1.7, -1.7, -0.5, -0.5, 0.5], "r²SCAN": [-2.3, -2.3, -2.3, -0.6, -0.6, 0.6]}, "relaxation_volume_Å3": {"HSE06": -3.5, "DD-r²SCAN": -3.3, "r²SCAN": -4.7}, "relaxation_volume_with_the_Fermi_level_at_the_conduction_band_Å3": {"HSE06": -13.6, "DD-r²SCAN": -13.2, "r²SCAN": -14.1}, "slopes_of_the_formation_energy": {"meV_per_%_of_biaxial_strain": {"(0 0 1), (0 1 0), (1 0 0)": {"HSE06": 13, "DD-r²SCAN": 13, "r²SCAN": 19}}, "meV_per_%_of_strain_under_uniaxial_stress": {"[1 1 0], [1 0 -1], [0 1 -1]": {"HSE06": 2, "DD-r²SCAN": 2, "r²SCAN": 4}, "[1 -1 0], [0 1 1], [1 0 1]": {"HSE06": 12, "DD-r²SCAN": 12, "r²SCAN": 15}}}}], "levels": [{"transition": "(0/-1)", "above_the_valence_band_eV": {"HSE06": 3.06, "DD-r²SCAN": 3.29, "r²SCAN": 2.31}, "growth_of_its_distance_from_the_valence_band_meV_per_GPa": {"HSE06": -16, "DD-r²SCAN": -18, "r²SCAN": -16}, "growth_of_its_distance_from_the_conduction_band_meV_per_GPa": {"HSE06": 79, "DD-r²SCAN": 79, "r²SCAN": 75}}], "agreement_of_the_methods": "Each of the defect's volumes and slopes has 3 methods. Of the 8 that aren't close to zero, they agree on every sign, and their range is a median 25% of the largest size. They agree on the order of the charges' volumes.", "series_in_HSE06": {"hydrostatic_pressure": {"volume_change_%": [-1.5, 0.0, 1.5], "pressure_GPa": [1.16, 0.0, -1.09], "band_gap_eV": [3.355, 3.284, 3.213], "charge_0": {"change_in_formation_energy_meV": [-7, 0, 6], "mean_distance_from_Co_to_its_4_nearest_S_Å": [2.321, 2.333, 2.345]}, "charge_-1": {"change_in_formation_energy_meV": [-26, 0, 23], "mean_distance_from_Co_to_its_4_nearest_S_Å": [2.324, 2.339, 2.353]}, "(0/-1)_above_the_valence_band_eV": [3.04, 3.06, 3.076]}, "biaxial_strain_on_(0 0 1)_unless_another_is_named": {"strain_%": [-2.0, -1.0, 0.0, 1.0, 2.0], "stress_GPa": [-1.97, -0.95, 0.0, 0.9, 1.75], "volume_change_per_unit_strain": 0.82, "band_gap_eV": [3.3, 3.295, 3.284, 3.194, 3.108], "rise_of_the_valence_top_beyond_its_mean_slope_meV": [58, 27, 0, 50, 95], "what_spin–orbit_coupling_would_add_to_that_rise_meV": [-1, -1, 0, -14, -19], "charge_0": {"change_in_formation_energy_meV": [-8, -4, 0, 3, 6], "mean_distance_from_Co_to_its_4_nearest_S_Å": [2.321, 2.327, 2.333, 2.339, 2.346]}, "charge_-1": {"change_in_formation_energy_meV": [-94, -43, 0, -39, -80], "mean_distance_from_Co_to_its_4_nearest_S_Å": [2.323, 2.331, 2.339, 2.347, 2.353]}, "(0/-1)_above_the_valence_band_eV": [2.975, 3.02, 3.06, 3.017, 2.974]}, "uniaxial_stress_along_[1 1 0]_unless_another_is_named": {"strain_%": [-1.0, 0.0, 1.0], "stress_GPa": [-0.96, 0.0, 0.93], "volume_change_per_unit_strain": 0.42, "band_gap_eV": [3.26, 3.284, 3.237], "rise_of_the_valence_top_beyond_its_mean_slope_meV": [42, 0, 25], "what_spin–orbit_coupling_would_add_to_that_rise_meV": [-13, 0, -5], "charge_0": {"change_in_formation_energy_meV": [-2, 0, 2], "mean_distance_from_Co_to_its_4_nearest_S_Å": [2.33, 2.333, 2.336]}, "charge_-1": {"direction": ["[1 -1 0]", null, "[1 1 0]"], "change_in_formation_energy_meV": [-54, 0, -25], "mean_distance_from_Co_to_its_4_nearest_S_Å": [2.334, 2.339, 2.342]}, "(0/-1)_above_the_valence_band_eV": [3.007, 3.06, 3.033]}}, "run_times": ["HSE06 relaxation and search for lower states of the perfect supercell, in the DFT code (256 atoms): 50 s on one H200.", "HSE06 relaxation and search for lower states, in the DFT code, 2 runs (256 atoms): 73 to 127 s each on one H100.", "HSE06 relaxations and searches for lower states under strain of the perfect supercell, in the DFT code, 4 runs (256 atoms): 87 to 178 s each on one H200.", "HSE06 relaxations and searches for lower states under strain, in the DFT code, 2 runs (256 atoms): 419 to 964 s each on one H100.", "DD-r²SCAN relaxation and search for lower states of the perfect supercell, in the DFT code (256 atoms): 98 s on one H200.", "DD-r²SCAN relaxation and search for lower states, in the DFT code, 2 runs (256 atoms): 135 to 273 s each on one H100.", "r²SCAN relaxation and search for lower states of the perfect supercell, in the DFT code (256 atoms): 295 s on 32 vCPUs (AMD EPYC).", "r²SCAN relaxation and search for lower states, in the DFT code, 2 runs (256 atoms): 792 to 1,265 s each on 32 vCPUs (Intel Xeon)."]}